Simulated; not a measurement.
{"formula": "GdB12H12", "space_group": "Cc", "property": "lattice thermal conductivity", "of": {"temperature_K": 300}, "method": {"name": "harmonic phonons by finite displacements in r²SCAN", "program": "Our DFT code for the forces and phonopy 4.13 for the interpolation, with our own scripts for the force constants and sums", "known_error": "In our tests of r²SCAN, 11 of 136 crystals with a measured structure had an imaginary mode, and in 7 crystals whose lowest mode was at 20i to 73i cm⁻¹, VASP's lay within 9 cm⁻¹ of it."}, "notes": ["The electrons are smeared by 0.15 eV, which weakens any anomaly that comes from the Fermi surface.", "The k-points can move a metal's low modes far: in our tests a denser mesh raised one by half in one metal, and made a large imaginary one real in another.", "Wavevectors q are in the reciprocal axes of the conventional cell.", "The remaining notes are on the crystal's structure and ground state.", "r²SCAN can choose the wrong magnetic order in a metal."], "caution": "Some of these results are doubtful; see the notes after them.", "values": {"conductivity_W_per_m_K": null}, "structure": {"cell": {"a": 7.071, "b": 11.736, "c": 11.045, "beta": 91.98}, "sites": [["Gd", "4a", 0, 0.1676, 0], ["B", "4a", 0.0313, 0.0891, 0.4935], ["B", "4a", 0.0523, 0.0344, 0.3459], ["B", "4a", 0.0968, 0.2353, 0.4929], ["B", "4a", 0.1338, 0.145, 0.2535], ["B", "4a", 0.1631, 0.2684, 0.3437], ["B", "4a", 0.2221, 0.1345, 0.4055], ["B", "4a", 0.2678, 0.2904, 0.8367], ["B", "4a", 0.3261, 0.4277, 0.898], ["B", "4a", 0.3528, 0.3038, 0.9867], ["B", "4a", 0.389, 0.3911, 0.749], ["B", "4a", 0.4357, 0.19, 0.896], ["B", "4a", 0.4594, 0.2455, 0.7478], ["H", "4a", 0.0608, 0.0313, 0.5815], ["H", "4a", 0.0934, 0.0625, 0.8239], ["H", "4a", 0.1071, 0.2643, 0.8094], ["H", "4a", 0.1588, 0.2798, 0.5821], ["H", "4a", 0.2075, 0.4963, 0.9193], ["H", "4a", 0.2329, 0.1247, 0.1693], ["H", "4a", 0.2546, 0.2903, 0.0723], ["H", "4a", 0.2829, 0.3371, 0.3201], ["H", "4a", 0.315, 0.4357, 0.6616], ["H", "4a", 0.3828, 0.1094, 0.4315], ["H", "4a", 0.4017, 0.0926, 0.9132], ["H", "4a", 0.434, 0.1869, 0.6594]], "relaxed_in": "r²SCAN", "starting_structure": "a guess, made by putting other elements into another crystal's structure, and relaxing or resizing it with learned potentials"}, "ground_state": {"method": "r²SCAN", "program": "our DFT code", "energy_above_hull_meV_per_atom": 0, "magnetic_order": "ferromagnetic"}, "notes_on_the_results": {"notes": ["No conductivity was calculated, since the Boltzmann equation needs every phonon to be real.", "The imaginary modes weren't calculated again with more k-points, although too few can make one where the bands are steep.", "There are imaginary modes at 4 of the 6 wavevectors that were calculated. The lowest calculated mode is 339i cm⁻¹ at q = (1/2, 1/2, 0). It has 62% of its kinetic energy on B and 34% on H. H moves furthest. So in r²SCAN the crystal would distort at 0 K, but that functional can invent such a mode in a magnetic metal. In our test it gave a stable ferromagnet (hcp Co) a mode of about 250i cm⁻¹ in two codes, where PBEsol has a real one at 266 cm⁻¹.", "The remaining notes are on the crystal's structure and ground state.", "The crystal's relaxation began in space group P31c with 50 atoms in the primitive cell, and didn't keep that symmetry.", "The ground state's Fermi level lies about 0.2 eV above a gap of about 5.0 eV, with 2 electrons between them for every 50 atoms. A functional without exact exchange, or a high symmetry, can spread out a carrier that the real crystal traps."]}, "run_times": {"this_property": ["Our DFT code, r²SCAN single point, 679 runs (spin-polarised): from 74 s (50 atoms, 128 k-points) to 21 min (100 atoms, 64 k-points) on 16 vCPUs (Intel Xeon), summing to 64 h.", "phonopy, phonon spectrum and thermal properties from given force constants (50 atoms): 7 s on 4 vCPUs (AMD EPYC).", "phonopy, phonon density of states from given force constants (50 atoms): 3 s on 4 vCPUs (AMD EPYC).", "Together these used 1026 vCPU-hours."]}}